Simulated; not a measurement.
{"formula": "Lu2PtSi", "space_group": "Amm2", "property": "plasma frequency and Fermi velocity", "method": {"name": "r²SCAN", "program": "The DFT code and BoltzTraP2 26.3.1", "known_error": "In our tests on 28 metals, its plasma frequencies missed the measured ones by 13% in the median and were mostly too high, most of all in the magnets Fe and FeSn, at 1.7 and 2.6 times the measured."}, "notes": ["BoltzTraP2 interpolated the bands from 428 irreducible k-points. The sums over the Fermi surface are at 300 K, without spin–orbit coupling. The plasma frequency is Drude's, unscreened. All electrons are taken to have one mean free path λ, which isn't calculated. Correlations that make electrons heavier are left out."], "structure": {"cell": {"a": 4.124, "b": 3.849, "c": 10.437}, "sites": [["Lu", "2a", 0, 0, 0], ["Lu", "2b", 0.5, 0, 0.2843], ["Pt", "2a", 0, 0, 0.7202], ["Si", "2b", 0.5, 0, 0.5653]], "relaxed_in": "r²SCAN", "starting_structure": "a guess, made by putting other elements into another crystal's structure, and relaxing or resizing it with learned potentials"}, "values": {"plasma_frequency_eV": 3.29, "rms_fermi_velocity_1e5_m_per_s": 3.9, "resistivity_times_mean_free_path_1e-16_ohm_m2": 19.0, "lowest_plasma_frequency_eV": 2.14, "highest_plasma_frequency_eV": 4.4, "resistivity_times_mean_free_path_along_best_axis_1e-16_ohm_m2": 11.4, "resistivity_times_mean_free_path_along_worst_axis_1e-16_ohm_m2": 39.4}, "ground_state": {"method": "r²SCAN", "program": "dft", "energy_above_hull_meV_per_atom": 2, "magnetic_order": "none"}, "notes_on_the_results": {"notes": ["The plasma frequency is 4.40 eV along b, 2.92 along a and 2.14 along c, with a root mean square of 3.29. On their own k-mesh, these sums have 0.56 states per eV and atom at the Fermi level.", "The resistivity times λ is 11.4 × 10⁻¹⁶ Ω m² along b, 22.5 along a and 39.4 along c, with a harmonic mean of 19.0."]}, "run_times": {"this_property": ["r²SCAN single point with band energies, 3 runs (4 atoms, 560 k-points): from 25 s (bands at 156 k-points) to 58 s (bands at 320 k-points) on 4 vCPUs (Intel Xeon), summing to 1.9 min.", "BoltzTraP2, band interpolation and Boltzmann transport, 2 runs (4 atoms, 3 bands): 4 s (156 irreducible k-points) and 4 s (428 irreducible k-points) on 4 vCPUs (Intel Xeon).", "Together these used 8.2 vCPU-minutes."]}}